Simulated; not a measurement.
{"material": "Fm-3m NdS(100) on P4₂/nmc HfO₂(001)", "family": "metals on semiconductors and insulators", "design": {"substrate": "HfO2 P4_2/nmc", "film": "NdS", "fit": 1}, "method": "One abrupt interface between two stoichiometric slabs in vacuum, at 0 K, with the film strained to the substrate. Indices are on the axes of each space group's standard setting. Each crystal was relaxed beforehand in r²SCAN+rVV10 in VASP. The learned potential PET-MAD ranked its faces and endings, and with D3 chose the arrangement, and but for magnetic metals and some other magnets set the film's thinning and inner displacements and each slab's far face, which DFT holds as they are. r²SCAN+rVV10 in our DFT code (PAW, 480 eV, dipole correction) relaxed up to 6 Å on each side of the interface, and the same atoms of each slab alone, for up to three pairs of endings. The values are those of the pair with the highest work of separation less the cost of its two cuts, which is the potential's less what the bare slabs gain in DFT. Band edges are those of the unstrained bulk crystals in HSE06, plus any spin–orbit shift from r²SCAN in VASP, lined up by the atoms' potentials in each slab's middle, and followed to the interface along any field there.", "check_against_measurements": {"summary": "The barriers were compared with published measurements on 249 pairs, whatever face was measured and with a pair's two barriers related by its measured gap, and were 0.45 eV off for electrons and 0.53 for holes (root mean square), with the largest misses on wide gaps. Their differences between two substrates under one metal beat predicting none, though for electrons only narrowly without the gaps of over 5 eV, but those between two metals on one substrate didn't: they were 0.44 eV off against 0.38, though 70% of those measured at 0.2 eV or more had the right sign. The works were compared with those of 62 pairs, mostly from liquid drops on ceramics or glass and then raised by 28% (the median by which the solid metals' calculated surface energies exceed their liquids' measured surface tensions), and were 0.76 J/m² too high on average, most of all on nitrides, SiC and diamond, and their differences were worse than predicting none (1.04 against 0.54 J/m²). The dipole is unchecked. Where two metals' barriers were calculated to differ by 0.65 eV or more, the measured difference was typically a third of that, so a ranking of metals is the calculation's, and may not hold in real contacts. The 25 electron barriers that were calculated at 0.6 eV or less, with 1.5 eV or more for holes, were 0.5 eV too low on average. About a fifth of the library was added after this comparison: most of its magnets, ordered alloys and semimetals, every crystal of over 24 atoms, and those with Pr, Nd or a noble gas. Eleven electron barriers with those metals, seven of them Cr's, were then 0.77 eV off, or 0.43 without Cr on BN, which was 2.2 eV too low. Three more were stopped unfinished.", "properties": {"electron barrier": {"bar": "missed, with an error in a change of substrate of 0.63 eV, against a bar of 0.40 and 1.31 for predicting no change", "least_change_taken_as_resolved": "0.65 eV"}, "hole barrier": {"bar": "missed, with an error in a change of substrate of 0.80 eV, against a bar of 0.40 and 1.71 for predicting no change", "least_change_taken_as_resolved": "0.8 eV"}}, "failed": {"a barrier's change between two metals on one substrate": "an error of 0.44 eV, against a bar of 0.40 and 0.38 for predicting no change", "work of separation": "an error in a change of 1.04 J/m², against a bar of 0.45 and 0.54 for predicting no change"}}, "warnings": ["The 4f electrons of Nd are held in the core, as for a trivalent atom, by pslibrary's PAW files with an added f projector that was set by agreement with VASP.", "Nothing tests how far the two crystals would react in time, or whether this interface could be grown. Other faces, endings or oxygen contents can give very different values."], "caution": "Some of these results are doubtful; see the notes after them.", "substrate": {"formula": "HfO2", "space_group": "P4_2/nmc", "lattice_lengths_A": [3.564, 3.564, 5.152], "face": "(001)", "cells_in_the_ending": 1, "outer_planes_before_relaxing": "O, Hf at 1.0 Å, O at 2.1 Å, O at 2.6 Å", "on_the_relaxed_bare_face": "each element's outermost atom lies at a depth of 0.0 Å for O and 0.9 Å for Hf", "hse06_gap_eV": 6.3, "r2scan_rvv10_gap_without_spin_orbit_coupling_eV": 5.16, "spin_orbit_coupling_included": true, "bare_ionisation_energy_eV": 9.07, "bare_electron_affinity_eV": 2.77}, "film": {"formula": "NdS", "space_group": "Fm-3m", "lattice_lengths_A": [5.735, 5.735, 5.735], "face": "(100)", "cells_in_the_ending": 1, "outer_planes_before_relaxing": "NdS, NdS at 2.9 Å", "on_the_relaxed_bare_face": "each element's outermost atom lies at a depth of 0.0 Å for S and 0.4 Å for Nd", "note": "The lattice lengths are the unstrained crystal's, and the bare levels the strained film's.", "bare_work_function_eV": 2.52}, "fit": "4 cells of NdS(100) on 5 of HfO₂(001), with [01-1] along [120], in 63.5 Å² and 145 atoms; the film is strained by −1.7% and −1.7% in the plane and +0.5% along its normal", "values": {"electron_barrier_eV": 1.33, "hole_barrier_eV": 4.97, "work_of_separation_J_per_m2": 0.9, "shortest_distance_across_A": 2.43, "interface_dipole_eV": -1.59}, "standard_errors": {}, "definitions": {"electron_barrier_eV": "The substrate's conduction edge less the Fermi level.", "hole_barrier_eV": "The Fermi level less the substrate's valence edge.", "work_of_separation_J_per_m2": "The energy to part the interface into two relaxed slabs, with the film still strained.", "shortest_distance_across_A": "The shortest distance between an atom of the substrate and one of the film.", "interface_dipole_eV": "How far joining raises the film's levels against the substrate's, from where a common vacuum level puts them."}, "search": ["the learned potential PET-MAD, with D3's dispersion, relaxed 32 placings, and has a work of separation of 1.18 J/m² for this one", "HfO₂ ends, before relaxing and in one cell of its face, in O, Hf at 1.0 Å, O at 2.1 Å, O at 2.6 Å", "NdS ends, before relaxing and in one cell of its face, in NdS, NdS at 2.9 Å", "the potential has no spin, and was given La in place of Nd"], "other_endings": [], "bonding": "shortest distance across 2.43 Å (Nd–O, the film's atom first); contacts within 1.17 times their covalent radii and 0.7 Å of both atoms' shortest: Nd–O 7.9 per nm² at 2.43–2.56 Å, S–Hf 1.6 per nm² at 2.86 Å", "structure": {"cell_A": [[3.564, 7.128, 0.0], [-7.128, 3.564, 0.0], [0.0, 0.0, 46.08]], "symbols": "O Hf O O Hf O O Hf O O Hf O O Hf O O Hf O O Hf O O Hf O O Hf O O Hf O O Hf O O Hf O O Hf O O Hf O O Hf O O Hf O O Hf O O Hf O O Hf O O Hf O O Hf O O Hf O O Hf O O Hf O O Hf O O Hf O O Hf O O Hf O O Hf O O Hf O O Hf O O Hf O O Hf O O Hf O O Hf O Nd S Nd S Nd S Nd S Nd S Nd S Nd S Nd S Nd S Nd S Nd S Nd S Nd S Nd S Nd S Nd S Nd S Nd S Nd S Nd S", "substrate_atoms": 105, "positions_from_the_learned_potential_A": [[-1.81, 3.57, 6.97], [-1.8, 5.35, 7.92], [-3.59, 5.36, 8.85], [-1.8, 3.57, 9.58], [-3.59, 3.56, 10.55], [-3.57, 5.35, 11.55], [-1.78, 3.56, 12.15], [-1.78, 5.35, 13.16], [-3.56, 5.35, 14.2], [-1.78, 3.56, 14.7], [-3.56, 3.56, 15.74], [-3.56, 5.35, 16.78], [-1.78, 3.56, 17.28], [-1.78, 5.35, 18.32], [-3.57, 5.33, 19.38], [-1.79, 3.56, 19.88], [-3.57, 3.52, 20.84], [-3.76, 5.31, 21.91], [-2.03, 3.45, 22.48], [-1.94, 5.22, 23.46], [-3.78, 5.04, 24.55], [-1.81, 7.14, 6.97], [-1.8, 8.92, 7.92], [-3.59, 8.92, 8.85], [-1.8, 7.14, 9.58], [-3.59, 7.13, 10.55], [-3.57, 8.91, 11.55], [-1.78, 7.13, 12.15], [-1.78, 8.91, 13.16], [-3.56, 8.91, 14.2], [-1.78, 7.13, 14.7], [-3.56, 7.13, 15.74], [-3.56, 8.91, 16.78], [-1.78, 7.13, 17.28], [-1.78, 8.91, 18.32], [-3.56, 8.89, 19.39], [-1.81, 7.12, 19.97], [-3.58, 7.19, 20.92], [-3.9, 8.98, 21.91], [-2.28, 7.14, 22.82], [-1.86, 8.92, 23.52], [-3.89, 9.03, 24.58], [-5.37, 3.57, 6.97], [-5.37, 5.35, 7.92], [-0.02, 1.79, 8.85], [-5.37, 3.57, 9.58], [3.54, 7.13, 10.55], [-0.0, 1.78, 11.55], [-5.34, 3.56, 12.15], [-5.35, 5.35, 13.16], [0.0, 1.78, 14.2], [-5.35, 3.56, 14.7], [0.0, 0.0, 15.74], [0.0, 1.78, 16.78], [-5.35, 3.56, 17.28], [-5.35, 5.35, 18.32], [0.0, 1.8, 19.41], [-5.37, 3.57, 19.9], [0.0, 0.04, 20.89], [-0.14, 1.81, 21.99], [-5.67, 3.55, 22.62], [-5.37, 5.35, 23.36], [0.16, 1.81, 24.64], [1.76, 3.57, 6.97], [1.76, 5.35, 7.92], [-0.02, 5.36, 8.85], [1.76, 3.57, 9.58], [-0.02, 3.56, 10.55], [-0.0, 5.35, 11.55], [-5.34, 7.13, 12.15], [1.78, 5.35, 13.16], [-0.0, 5.35, 14.2], [1.78, 3.56, 14.7], [0.0, 3.56, 15.74], [-0.0, 5.35, 16.78], [1.78, 3.56, 17.28], [1.78, 5.35, 18.32], [0.01, 5.36, 19.4], [1.77, 3.57, 19.94], [-0.01, 3.58, 20.88], [-0.28, 5.38, 21.94], [1.54, 3.64, 22.62], [1.57, 5.48, 23.42], [-0.2, 5.76, 24.49], [1.76, 7.14, 6.97], [-1.8, 1.79, 7.92], [-0.02, 8.92, 8.85], [1.76, 7.14, 9.58], [-0.02, 7.13, 10.55], [-0.0, 8.91, 11.55], [1.78, 7.13, 12.15], [-1.78, 1.78, 13.16], [-3.56, 1.78, 14.2], [1.78, 7.13, 14.7], [0.0, 7.13, 15.74], [-3.56, 1.78, 16.78], [1.78, 7.13, 17.28], [-1.78, 1.78, 18.32], [0.0, 8.91, 19.4], [1.78, 7.15, 19.91], [0.02, 7.17, 20.88], [-0.5, 8.89, 21.88], [1.48, 7.29, 22.6], [-1.67, 1.89, 23.68], [-0.1, 8.82, 24.57], [-0.72, 7.19, 38.83], [-1.61, 0.95, 39.11], [-1.61, 0.95, 36.0], [-0.72, 7.19, 35.98], [-0.72, 7.18, 33.03], [-1.62, 0.94, 33.03], [-1.62, 0.95, 30.09], [-2.52, 3.62, 29.96], [-0.61, 7.15, 26.5], [-1.64, 0.98, 27.14], [-2.51, 3.63, 38.83], [0.17, 4.52, 39.11], [0.17, 4.52, 36.0], [-2.51, 3.62, 35.98], [-2.51, 3.62, 33.03], [0.17, 4.51, 33.03], [0.16, 4.51, 30.11], [-0.72, 7.18, 29.94], [-2.66, 3.65, 26.54], [0.11, 4.48, 27.23], [-4.29, 8.97, 38.83], [-5.18, 2.74, 39.11], [-5.18, 2.73, 36.0], [-4.29, 8.97, 35.98], [-4.29, 8.96, 33.03], [-5.18, 2.73, 33.03], [-5.18, 2.72, 30.1], [-6.07, 5.4, 29.96], [-4.28, 8.96, 26.97], [-5.22, 2.69, 27.15], [-6.07, 5.41, 38.83], [-3.4, 6.3, 39.11], [-3.4, 6.3, 36.0], [-6.07, 5.41, 35.98], [-6.07, 5.4, 33.03], [-3.4, 6.29, 33.03], [-3.39, 6.29, 30.12], [-4.3, 8.97, 30.0], [-6.08, 5.41, 26.92], [-3.31, 6.35, 27.23]], "relaxed_positions_A": [[-1.81, 3.57, 6.97], [-1.8, 5.35, 7.92], [-3.59, 5.36, 8.85], [-1.8, 3.57, 9.58], [-3.59, 3.56, 10.55], [-3.57, 5.35, 11.55], [-1.78, 3.56, 12.15], [-1.78, 5.35, 13.16], [-3.56, 5.35, 14.2], [-1.78, 3.56, 14.7], [-3.56, 3.56, 15.74], [-3.56, 5.35, 16.78], [-1.78, 3.56, 17.28], [-1.78, 5.35, 18.32], [-3.57, 5.28, 19.31], [-1.81, 3.5, 19.88], [-3.6, 3.43, 20.9], [-3.64, 5.25, 21.85], [-1.96, 3.3, 22.49], [-1.89, 5.11, 23.46], [-3.67, 4.99, 24.5], [-1.81, 7.14, 6.97], [-1.8, 8.92, 7.92], [-3.59, 8.92, 8.85], [-1.8, 7.14, 9.58], [-3.59, 7.13, 10.55], [-3.57, 8.91, 11.55], [-1.78, 7.13, 12.15], [-1.78, 8.91, 13.16], [-3.56, 8.91, 14.2], [-1.78, 7.13, 14.7], [-3.56, 7.13, 15.74], [-3.56, 8.91, 16.78], [-1.78, 7.13, 17.28], [-1.78, 8.91, 18.32], [-3.56, 8.8, 19.33], [-1.79, 7.02, 19.96], [-3.57, 7.15, 20.96], [-3.72, 8.97, 21.89], [-2.27, 7.07, 22.82], [-1.94, 8.89, 23.5], [-3.87, 9.12, 24.52], [-5.37, 3.57, 6.97], [-5.37, 5.35, 7.92], [-0.02, 1.79, 8.85], [-5.37, 3.57, 9.58], [3.54, 7.13, 10.55], [-0.0, 1.78, 11.55], [-5.34, 3.56, 12.15], [-5.35, 5.35, 13.16], [0.0, 1.78, 14.2], [-5.35, 3.56, 14.7], [0.0, 0.0, 15.74], [0.0, 1.78, 16.78], [-5.35, 3.56, 17.28], [-5.35, 5.35, 18.32], [-0.01, 1.77, 19.35], [-5.38, 3.52, 19.87], [0.01, 0.05, 20.93], [0.07, 1.8, 21.94], [-5.49, 3.54, 22.56], [-5.27, 5.35, 23.36], [0.31, 1.85, 24.6], [1.76, 3.57, 6.97], [1.76, 5.35, 7.92], [-0.02, 5.36, 8.85], [1.76, 3.57, 9.58], [-0.02, 3.56, 10.55], [-0.0, 5.35, 11.55], [-5.34, 7.13, 12.15], [1.78, 5.35, 13.16], [0.0, 5.35, 14.2], [1.78, 3.56, 14.7], [0.0, 3.56, 15.74], [0.0, 5.35, 16.78], [1.78, 3.56, 17.28], [1.78, 5.35, 18.32], [0.01, 5.3, 19.34], [1.77, 3.5, 19.92], [-0.02, 3.52, 20.88], [-0.2, 5.31, 21.9], [1.73, 3.65, 22.58], [1.58, 5.5, 23.4], [-0.16, 5.82, 24.4], [1.76, 7.14, 6.97], [-1.8, 1.79, 7.92], [-0.02, 8.92, 8.85], [1.76, 7.14, 9.58], [-0.02, 7.13, 10.55], [-0.0, 8.91, 11.55], [1.78, 7.13, 12.15], [-1.78, 1.78, 13.16], [-3.56, 1.78, 14.2], [1.78, 7.13, 14.7], [0.0, 7.13, 15.74], [-3.56, 1.78, 16.78], [1.78, 7.13, 17.28], [-1.78, 1.78, 18.32], [0.01, 8.84, 19.35], [1.8, 7.09, 19.87], [0.03, 7.11, 20.89], [-0.54, 8.79, 21.81], [1.62, 7.31, 22.52], [-1.66, 1.88, 23.95], [-0.16, 8.74, 24.48], [-0.71, 7.36, 38.4], [-1.6, 1.12, 38.68], [-1.6, 1.12, 35.57], [-0.71, 7.35, 35.55], [-0.71, 7.35, 32.6], [-1.6, 1.11, 32.6], [-1.6, 1.12, 29.75], [-2.5, 3.79, 29.63], [-0.61, 7.27, 26.45], [-1.63, 1.17, 26.72], [-2.49, 3.79, 38.4], [0.18, 4.68, 38.68], [0.18, 4.68, 35.57], [-2.49, 3.79, 35.55], [-2.49, 3.78, 32.6], [0.18, 4.67, 32.6], [0.19, 4.67, 29.81], [-0.71, 7.36, 29.58], [-2.65, 3.87, 26.56], [0.14, 4.63, 27.02], [-4.28, 9.14, 38.4], [-5.17, 2.9, 38.68], [-5.17, 2.9, 35.57], [-4.28, 9.14, 35.55], [-4.28, 9.13, 32.6], [-5.17, 2.89, 32.6], [-5.18, 2.9, 29.79], [-6.06, 5.57, 29.74], [-4.28, 9.14, 26.91], [-5.22, 2.87, 26.91], [-6.06, 5.57, 38.4], [-3.38, 6.46, 38.68], [-3.38, 6.46, 35.57], [-6.06, 5.57, 35.55], [-6.06, 5.57, 32.6], [-3.38, 6.46, 32.6], [-3.39, 6.47, 29.78], [-4.28, 9.14, 29.74], [-6.07, 5.59, 26.92], [-3.34, 6.56, 26.93]], "largest_force_eV_per_A": 0.04}, "notes_on_the_results": {"known_limit": "Against measurements of liquid metals on crystals with a gap, this method's works of separation did worse than predicting no change. They are those of ideal, clean faces, and can be many times the measured ones, above all on diamond, SiC and nitrides. "}, "run_times": ["structure search with the learned potential PET-MAD and D3 (145 atoms): 240 s on 16 vCPUs (Intel Xeon).", "r²SCAN+rVV10 potentials and edges of a bulk crystal in our DFT code (6 atoms): 4 s on 16 vCPUs (AMD EPYC).", "HSE06 band edges of a bulk crystal in our DFT code (6 atoms): 7 s on 16 vCPUs (AMD EPYC).", "r²SCAN+rVV10 relaxation of a slab in our DFT code, 3 runs (40 to 145 atoms): 66 to 1,281 s each on 16 vCPUs (Intel Xeon).", "r²SCAN+rVV10 single point of a slab in our DFT code, 3 runs (40 to 145 atoms): 29 to 382 s each on 16 vCPUs (Intel Xeon)."]}